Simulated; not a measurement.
{"material": "a (110) superlattice of perovskite SrTiO₃ and LaScO₃, with 1 and 1 planes of cations in turn, stress-free", "wanted": "its energy against competing phases", "series": ["a (110) superlattice of perovskite SrTiO₃ and another oxide, with 1 and 1 planes of cations in turn, stress-free: that oxide changes", "a (hkl) superlattice of perovskite SrTiO₃ and LaScO₃, with 1 and 1 planes of cations in turn, stress-free: the layers' plane changes"], "method": "Plane-wave PAW DFT in VASP 6.6.1 (a patched build, r10), at 0 K and without spin, in a neutral periodic cell, Sr₄La₄Ti₄Sc₄O₂₄. It has a cutoff of 600 eV, mostly the GW potentials, a correction for Pulay stress, and 8 k-points, moved a quarter of a step off Γ. The learned potential PET-MAD searched for distortions from 34 shaken starts, and PBEsol relaxed its lowest 2 minima and went on from the lowest. Each functional relaxed the atoms and the lattice itself, and went on downhill wherever a vibration at Γ was unstable, alone or with a strain, whose stiffness was taken from the learned potential. So only distortions with this cell's period were tried. Each other phase has its own search and relaxations, in a cell and on a k-mesh of its own. HSE06's energies are for the r²SCAN+rVV10 structures, as PBEsol's on a fine k-mesh plus the hybrid's change from it on a coarse one.", "definitions": "A formula unit is that of the undoped host, SrTiO₃, with its share of any added or missing atoms. Energies have no zero-point or thermal part, and no surfaces. A cell's framework is the bonds of the cations on Ti's sites, up to 1.3 times each one's mean length. The cell counts as its phase while it keeps most of the ideal framework's bonds, gains few others, and keeps roughly its shape, so it may be tilted, distorted, or rebuilt around a dopant. Coordinations are Hoppe's effective ones. Other compounds of these elements, which weren't tried, may lie lower.", "known_errors": ["These energies have no check against measurements for such oxides.", "No superlattice has a check against measurements.", "In four cases, finer k-meshes moved these energies by up to 1.5 meV per formula unit (6% of that difference), and HSE06's by up to 4 meV (1% of that one).", "The learned potential slightly favours polar forms. Of the first 135 cells that were searched again from another seed, two ended lower, by 1 and 4 meV per formula unit. "], "a_formula_unit_could_split_into": {"perovskite SrTiO₃": 0.5, "perovskite LaScO₃": 0.5}, "its energy over the compounds into which it could split, in meV per formula unit": {"r²SCAN+rVV10": 36.2, "PBEsol": 33.3, "LDA": 35.6, "HSE06": 33.8, "methods_agree_on_the_sign": "yes"}, "each_phase_in_r²SCAN+rVV10": {"perovskite": {"space_group": "P2_1", "a_b_c_A": [3.976, 3.97, 3.975], "volume_per_formula_unit_A3": 62.76, "mean_bond_A_and_coordination": {"Sr": [2.675, 8.6], "La": [2.584, 8.0], "Sc": [2.076, 6.0], "Ti": [1.95, 5.6]}, "framework's_bonds": {"ideal": 48, "lost": 0, "new": 0}, "largest_shift_from_an_ideal_site_A": 0.47, "HSE06_gap_eV": 4.7}, "perovskite SrTiO₃": {"space_group": "Cc", "a_b_c_A": [3.899, 3.899, 3.894], "volume_per_formula_unit_A3": 59.2, "mean_bond_A_and_coordination": {"Sr": [2.743, 11.7], "Ti": [1.949, 5.9]}, "framework's_bonds": {"ideal": 24, "lost": 0, "new": 0}, "largest_shift_from_an_ideal_site_A": 0.13, "HSE06_gap_eV": 3.49}, "perovskite LaScO₃": {"space_group": "Pnma", "a_b_c_A": [4.045, 4.045, 4.036], "volume_per_formula_unit_A3": 66.01, "mean_bond_A_and_coordination": {"La": [2.518, 6.6], "Sc": [2.098, 6.0]}, "framework's_bonds": {"ideal": 24, "lost": 0, "new": 0}, "largest_shift_from_an_ideal_site_A": 0.58, "HSE06_gap_eV": 5.87}}, "run_times": ["a search with the learned potential PET-MAD, 4 runs (20 to 40 atoms): 70 to 329 s each on 16 vCPUs (AMD EPYC, Intel Xeon).", "PBEsol relaxation in VASP, 8 runs (40 atoms): 258 to 544 s each on 32 vCPUs (AMD EPYC, Intel Xeon).", "PBEsol forces on displaced atoms in VASP, 4 runs (40 atoms): 1,375 to 3,097 s each on 32 vCPUs (AMD EPYC, Intel Xeon).", "r²SCAN+rVV10 relaxation in VASP (40 atoms): 1,363 s on 32 vCPUs (AMD EPYC).", "PBEsol permittivity and Born charges by perturbation theory in VASP, 2 runs (40 atoms): 2,117 to 3,701 s each on 32 vCPUs (AMD EPYC).", "r²SCAN+rVV10 forces on displaced atoms in VASP, 3 runs (40 atoms): 1,505 to 1,768 s each on 32 vCPUs (AMD EPYC, Intel Xeon).", "r²SCAN+rVV10 relaxation under constant forces in VASP (40 atoms): 1,303 s on 32 vCPUs (AMD EPYC).", "r²SCAN+rVV10 levels on a fine mesh in VASP (40 atoms): 999 s on 32 vCPUs (Intel Xeon).", "PBEsol relaxation under constant forces in VASP (40 atoms): 397 s on 32 vCPUs (Intel Xeon).", "PBEsol levels on a fine mesh in VASP, 2 runs (40 atoms): 482 to 832 s each on 32 vCPUs (AMD EPYC).", "LDA relaxation in VASP (40 atoms): 1,293 s on 32 vCPUs (Intel Xeon).", "LDA forces on displaced atoms in VASP, 2 runs (40 atoms): 329 to 2,283 s each on 32 vCPUs (AMD EPYC).", "LDA permittivity and Born charges by perturbation theory in VASP (40 atoms): 2,804 s on 32 vCPUs (AMD EPYC).", "LDA relaxation under constant forces in VASP (40 atoms): 459 s on 32 vCPUs (AMD EPYC).", "LDA levels on a fine mesh in VASP (40 atoms): 809 s on 32 vCPUs (AMD EPYC).", "HSE06 single point in VASP, 3 runs (20 to 40 atoms): 371 to 1,387 s each on 32 vCPUs (AMD EPYC).", "dielectric-dependent hybrid single point in VASP (40 atoms): 971 s on 32 vCPUs (Intel Xeon).", "PBEsol relaxation in VASP, 4 runs (20 atoms): 125 to 726 s each on 16 vCPUs (AMD EPYC).", "PBEsol forces on displaced atoms in VASP, 4 runs (20 atoms): 819 to 1,289 s each on 16 vCPUs (AMD EPYC).", "r²SCAN+rVV10 relaxation in VASP, 3 runs (20 atoms): 293 to 1,237 s each on 16 vCPUs (AMD EPYC, Intel Xeon).", "PBEsol permittivity and Born charges by perturbation theory in VASP, 2 runs (20 atoms): 1,308 to 2,696 s each on 16 vCPUs (AMD EPYC).", "r²SCAN+rVV10 forces on displaced atoms in VASP, 5 runs (20 atoms): 593 to 1,093 s each on 16 vCPUs (AMD EPYC, Intel Xeon).", "LDA relaxation in VASP, 2 runs (20 atoms): 294 to 856 s each on 16 vCPUs (AMD EPYC).", "LDA forces on displaced atoms in VASP, 3 runs (20 atoms): 135 to 513 s each on 16 vCPUs (AMD EPYC).", "PBEsol levels on a fine mesh in VASP, 2 runs (20 atoms): 169 to 176 s each on 16 vCPUs (AMD EPYC)."]}